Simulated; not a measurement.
{"material": "P-3m1 PdTe₂(0001) on P6₃/mmc Na₃Sb(0001)", "family": "metals on semiconductors and insulators", "design": {"substrate": "Na3Sb", "film": "PdTe2", "fit": 1}, "method": "One abrupt interface between two stoichiometric slabs in vacuum, at 0 K, with the film strained to the substrate. Indices are on the axes of each space group's standard setting. Each crystal was relaxed beforehand in r²SCAN+rVV10 in VASP. The learned potential PET-MAD ranked its faces and endings, and with D3 chose the arrangement, and but for magnetic metals and some other magnets set the film's thinning and inner displacements and each slab's far face, which DFT holds as they are. r²SCAN+rVV10 in our DFT code (PAW, 480 eV, dipole correction) relaxed up to 6 Å on each side of the interface, and the same atoms of each slab alone, for up to three pairs of endings. The values are those of the pair with the highest work of separation less the cost of its two cuts, which is the potential's less what the bare slabs gain in DFT. Band edges are those of the unstrained bulk crystals in HSE06, plus any spin–orbit shift from r²SCAN in VASP, lined up by the atoms' potentials in each slab's middle, and followed to the interface along any field there.", "check_against_measurements": {"summary": "The barriers were compared with published measurements on 249 pairs, whatever face was measured and with a pair's two barriers related by its measured gap, and were 0.45 eV off for electrons and 0.53 for holes (root mean square), with the largest misses on wide gaps. Their differences between two substrates under one metal beat predicting none, though for electrons only narrowly without the gaps of over 5 eV, but those between two metals on one substrate didn't: they were 0.44 eV off against 0.38, though 70% of those measured at 0.2 eV or more had the right sign. The works were compared with those of 62 pairs, mostly from liquid drops on ceramics or glass and then raised by 28% (the median by which the solid metals' calculated surface energies exceed their liquids' measured surface tensions), and were 0.76 J/m² too high on average, most of all on nitrides, SiC and diamond, and their differences were worse than predicting none (1.04 against 0.54 J/m²). The dipole is unchecked. Where two metals' barriers were calculated to differ by 0.65 eV or more, the measured difference was typically a third of that, so a ranking of metals is the calculation's, and may not hold in real contacts. The 25 electron barriers that were calculated at 0.6 eV or less, with 1.5 eV or more for holes, were 0.5 eV too low on average. About a fifth of the library was added after this comparison: most of its magnets, ordered alloys and semimetals, every crystal of over 24 atoms, and those with Pr, Nd or a noble gas. Eleven electron barriers with those metals, seven of them Cr's, were then 0.77 eV off, or 0.43 without Cr on BN, which was 2.2 eV too low. Three more were stopped unfinished.", "properties": {"electron barrier": {"bar": "missed, with an error in a change of substrate of 0.63 eV, against a bar of 0.40 and 1.31 for predicting no change", "least_change_taken_as_resolved": "0.65 eV"}, "hole barrier": {"bar": "missed, with an error in a change of substrate of 0.80 eV, against a bar of 0.40 and 1.71 for predicting no change", "least_change_taken_as_resolved": "0.8 eV"}}, "failed": {"a barrier's change between two metals on one substrate": "an error of 0.44 eV, against a bar of 0.40 and 0.38 for predicting no change", "work of separation": "an error in a change of 1.04 J/m², against a bar of 0.45 and 0.54 for predicting no change"}}, "known_limit": "Against measurements of liquid metals on crystals with a gap, this method's works of separation did worse than predicting no change. They are those of ideal, clean faces, and can be many times the measured ones, above all on diamond, SiC and nitrides.", "warnings": ["Nothing tests how far the two crystals would react in time, or whether this interface could be grown. Other faces, endings or oxygen contents can give very different values."], "substrate": {"formula": "Na3Sb", "space_group": "P6_3/mmc", "lattice_lengths_A": [5.298, 5.298, 9.427], "face": "(0001)", "cells_in_the_ending": 1, "outer_planes_before_relaxing": "Na, NaSb at 1.6 Å", "on_the_relaxed_bare_face": "each element's outermost atom lies at a depth of 0.0 Å for Na and 1.4 Å for Sb", "hse06_gap_eV": 0.89, "r2scan_rvv10_gap_without_spin_orbit_coupling_eV": 0.99, "spin_orbit_coupling_included": true, "bare_ionisation_energy_eV": 3.04, "bare_electron_affinity_eV": 2.15}, "film": {"formula": "PdTe2", "space_group": "P-3m1", "lattice_lengths_A": [4.056, 4.056, 5.169], "face": "(0001)", "cells_in_the_ending": 1, "outer_planes_before_relaxing": "Te, Pd at 1.4 Å, Te at 2.7 Å", "on_the_relaxed_bare_face": "each element's outermost atom lies at a depth of 0.0 Å for Te and 1.4 Å for Pd", "note": "The lattice lengths are the unstrained crystal's, and the bare levels the strained film's.", "bare_work_function_eV": 4.88}, "fit": "7 cells of PdTe₂(0001) on 4 of Na₃Sb(0001), with [41-50] along [11-20], in 97.2 Å² and 143 atoms; the film is strained by −1.2% and −1.2% in the plane and +1.9% along its normal", "values": {"electron_barrier_eV": 0.81, "hole_barrier_eV": 0.08, "work_of_separation_J_per_m2": 0.55, "shortest_distance_across_A": 3.03, "interface_dipole_eV": 1.93}, "standard_errors": {}, "definitions": {"electron_barrier_eV": "The substrate's conduction edge less the Fermi level.", "hole_barrier_eV": "The Fermi level less the substrate's valence edge.", "work_of_separation_J_per_m2": "The energy to part the interface into two relaxed slabs, with the film still strained.", "shortest_distance_across_A": "The shortest distance between an atom of the substrate and one of the film.", "interface_dipole_eV": "How far joining raises the film's levels against the substrate's, from where a common vacuum level puts them."}, "search": ["the learned potential PET-MAD, with D3's dispersion, relaxed 32 placings, and has a work of separation of 0.63 J/m² for this one", "Na₃Sb ends, before relaxing and in one cell of its face, in Na, NaSb at 1.6 Å", "PdTe₂ ends, before relaxing and in one cell of its face, in Te, Pd at 1.4 Å, Te at 2.7 Å"], "other_endings": [], "bonding": "shortest distance across 3.03 Å (Te–Na, the film's atom first); contacts within 1.17 times their covalent radii and 0.7 Å of both atoms' shortest: Te–Na 10.3 per nm² at 3.03–3.55 Å", "structure": {"cell_A": [[10.596, 0.0, 0.0], [-5.298, 9.177, 0.0], [0.0, 0.0, 51.2]], "symbols": "Na Na Sb Na Na Na Sb Na Na Na Sb Na Na Na Sb Na Na Na Sb Na Na Na Sb Na Na Na Sb Na Na Na Sb Na Na Na Sb Na Na Na Sb Na Na Na Sb Na Na Na Sb Na Na Na Sb Na Na Na Sb Na Na Na Sb Na Na Na Sb Na Na Na Sb Na Na Na Sb Na Na Na Sb Na Na Na Sb Na Te Pd Te Te Pd Te Te Pd Te Te Pd Te Te Pd Te Te Pd Te Te Pd Te Te Pd Te Te Pd Te Te Pd Te Te Pd Te Te Pd Te Te Pd Te Te Pd Te Te Pd Te Te Pd Te Te Pd Te Te Pd Te Te Pd Te Te Pd Te Te Pd Te", "substrate_atoms": 80, "positions_from_the_learned_potential_A": [[0.01, 3.06, 6.86], [0.0, 0.0, 8.41], [2.65, 1.53, 8.25], [0.0, 3.06, 9.92], [2.65, 1.53, 11.44], [0.0, 0.0, 13.01], [-0.0, 3.06, 13.01], [2.65, 1.53, 14.57], [-0.0, 3.06, 16.15], [0.0, 0.0, 17.72], [2.65, 1.53, 17.72], [-0.0, 3.06, 19.29], [2.65, 1.53, 20.87], [0.0, 0.0, 22.43], [-0.0, 3.06, 22.43], [2.67, 1.56, 24.02], [-0.04, 3.29, 25.74], [5.28, 9.16, 26.31], [2.63, 1.55, 27.09], [-0.12, 2.21, 28.78], [-2.64, 7.65, 6.86], [-2.64, 4.59, 8.41], [0.0, 6.12, 8.25], [-2.65, 7.65, 9.92], [-0.0, 6.12, 11.44], [7.95, 4.59, 13.01], [-2.65, 7.65, 13.01], [-0.0, 6.12, 14.57], [-2.65, 7.65, 16.15], [7.95, 4.59, 17.72], [-0.0, 6.12, 17.72], [-2.65, 7.65, 19.29], [-0.0, 6.12, 20.87], [7.95, 4.59, 22.43], [-2.65, 7.65, 22.43], [0.0, 6.1, 24.01], [-2.44, 7.54, 25.73], [-2.56, 4.67, 28.01], [-0.01, 6.12, 27.15], [-3.32, 8.2, 28.79], [5.31, 3.06, 6.86], [5.3, 0.0, 8.41], [7.95, 1.53, 8.25], [5.3, 3.06, 9.92], [7.95, 1.53, 11.44], [-0.0, 9.18, 13.01], [5.3, 3.06, 13.01], [7.95, 1.53, 14.57], [5.3, 3.06, 16.15], [-0.0, 9.18, 17.72], [7.95, 1.53, 17.72], [5.3, 3.06, 19.29], [7.95, 1.53, 20.87], [-0.0, 9.18, 22.43], [5.3, 3.06, 22.43], [7.91, 1.53, 24.01], [5.32, 3.05, 25.67], [0.02, 9.05, 27.97], [7.92, 1.49, 27.11], [5.25, 3.07, 28.75], [2.66, 7.65, 6.86], [2.65, 4.59, 8.41], [5.3, 6.12, 8.25], [2.65, 7.65, 9.92], [5.3, 6.12, 11.44], [2.65, 4.59, 13.01], [2.65, 7.65, 13.01], [5.3, 6.12, 14.57], [2.65, 7.65, 16.15], [2.65, 4.59, 17.72], [5.3, 6.12, 17.72], [2.65, 7.65, 19.29], [5.3, 6.12, 20.87], [2.65, 4.59, 22.43], [2.65, 7.65, 22.43], [5.29, 6.08, 24.02], [2.42, 7.54, 25.73], [2.52, 4.61, 27.89], [5.33, 6.1, 27.1], [3.39, 7.9, 28.8], [2.22, 5.69, 44.34], [3.73, 7.44, 42.94], [4.49, 5.26, 41.57], [2.21, 5.7, 39.08], [3.73, 7.44, 37.68], [4.48, 5.26, 36.28], [2.22, 5.69, 33.85], [3.69, 7.44, 32.42], [4.44, 5.23, 31.03], [-1.57, 4.38, 44.34], [-0.05, 6.13, 42.94], [0.7, 3.94, 41.57], [-1.57, 4.39, 39.08], [-0.06, 6.13, 37.68], [0.7, 3.95, 36.28], [-1.57, 4.37, 33.84], [-0.06, 6.13, 32.46], [0.76, 4.01, 31.05], [1.46, 1.76, 44.34], [2.97, 3.51, 42.94], [3.73, 1.32, 41.57], [1.46, 1.76, 39.08], [2.97, 3.51, 37.68], [3.73, 1.33, 36.28], [1.45, 1.74, 33.84], [2.97, 3.49, 32.47], [3.76, 1.3, 31.03], [5.24, 3.07, 44.34], [6.76, 4.82, 42.94], [7.52, 2.63, 41.57], [5.24, 3.07, 39.08], [6.75, 4.82, 37.68], [7.51, 2.64, 36.28], [5.23, 3.07, 33.86], [6.73, 4.81, 32.47], [7.51, 2.67, 31.03], [8.27, 0.45, 44.34], [-0.81, 2.2, 42.94], [10.54, 0.01, 41.57], [8.27, 0.45, 39.08], [-0.82, 2.2, 37.68], [10.54, 0.01, 36.28], [8.28, 0.45, 33.85], [-0.8, 2.21, 32.43], [10.54, 0.01, 31.04], [6.0, 7.0, 44.34], [-3.08, 8.75, 42.94], [-2.32, 6.57, 41.57], [6.0, 7.01, 39.08], [-3.09, 8.75, 37.68], [-2.33, 6.57, 36.28], [5.98, 7.01, 33.85], [-3.08, 8.72, 32.43], [-2.31, 6.47, 31.06], [-0.81, 8.31, 44.34], [6.0, 0.89, 42.94], [1.46, 7.88, 41.57], [-0.82, 8.32, 39.08], [6.0, 0.89, 37.68], [1.46, 7.88, 36.28], [-0.83, 8.32, 33.85], [6.0, 0.9, 32.47], [1.36, 7.9, 31.05]], "relaxed_positions_A": [[0.01, 3.06, 6.86], [0.0, 0.0, 8.41], [2.65, 1.53, 8.25], [0.0, 3.06, 9.92], [2.65, 1.53, 11.44], [0.0, 0.0, 13.01], [0.0, 3.06, 13.01], [2.65, 1.53, 14.57], [0.0, 3.06, 16.15], [0.0, 0.0, 17.72], [2.65, 1.53, 17.72], [0.0, 3.06, 19.29], [2.65, 1.53, 20.87], [0.0, 0.0, 22.43], [0.0, 3.06, 22.43], [2.67, 1.55, 24.0], [-0.02, 3.29, 25.68], [5.28, 9.17, 26.28], [2.63, 1.55, 27.12], [-0.11, 2.2, 28.78], [-2.64, 7.65, 6.86], [-2.64, 4.59, 8.41], [0.0, 6.12, 8.25], [-2.65, 7.65, 9.92], [0.0, 6.12, 11.44], [7.95, 4.59, 13.01], [-2.65, 7.65, 13.01], [0.0, 6.12, 14.57], [-2.65, 7.65, 16.15], [7.95, 4.59, 17.72], [0.0, 6.12, 17.72], [-2.65, 7.65, 19.29], [0.0, 6.12, 20.87], [7.95, 4.59, 22.43], [-2.65, 7.65, 22.43], [-0.0, 6.11, 23.96], [-2.44, 7.54, 25.69], [-2.56, 4.68, 28.0], [-0.01, 6.12, 27.11], [-3.35, 8.17, 28.79], [5.31, 3.06, 6.86], [5.3, 0.0, 8.41], [7.95, 1.53, 8.25], [5.3, 3.06, 9.92], [7.95, 1.53, 11.44], [0.0, 9.18, 13.01], [5.3, 3.06, 13.01], [7.95, 1.53, 14.57], [5.3, 3.06, 16.15], [0.0, 9.18, 17.72], [7.95, 1.53, 17.72], [5.3, 3.06, 19.29], [7.95, 1.53, 20.87], [0.0, 9.18, 22.43], [5.3, 3.06, 22.43], [7.92, 1.54, 24.0], [5.31, 3.05, 25.65], [-0.0, 9.05, 27.98], [7.91, 1.51, 27.12], [5.27, 3.06, 28.74], [2.66, 7.65, 6.86], [2.65, 4.59, 8.41], [5.3, 6.12, 8.25], [2.65, 7.65, 9.92], [5.3, 6.12, 11.44], [2.65, 4.59, 13.01], [2.65, 7.65, 13.01], [5.3, 6.12, 14.57], [2.65, 7.65, 16.15], [2.65, 4.59, 17.72], [5.3, 6.12, 17.72], [2.65, 7.65, 19.29], [5.3, 6.12, 20.87], [2.65, 4.59, 22.43], [2.65, 7.65, 22.43], [5.29, 6.08, 24.01], [2.44, 7.52, 25.68], [2.51, 4.62, 27.93], [5.32, 6.1, 27.13], [3.4, 7.94, 28.79], [2.17, 5.69, 44.34], [3.69, 7.44, 42.94], [4.45, 5.25, 41.57], [2.17, 5.69, 39.08], [3.68, 7.44, 37.68], [4.44, 5.25, 36.27], [2.24, 5.7, 33.84], [3.7, 7.44, 32.44], [4.47, 5.23, 31.0], [-1.61, 4.38, 44.34], [-0.1, 6.13, 42.94], [0.66, 3.94, 41.57], [-1.61, 4.38, 39.08], [-0.1, 6.13, 37.68], [0.66, 3.94, 36.27], [-1.57, 4.37, 33.85], [-0.05, 6.13, 32.49], [0.74, 4.01, 31.06], [1.42, 1.76, 44.34], [2.93, 3.5, 42.94], [3.69, 1.32, 41.57], [1.41, 1.76, 39.08], [2.93, 3.51, 37.68], [3.69, 1.32, 36.27], [1.46, 1.76, 33.84], [2.98, 3.5, 32.46], [3.75, 1.3, 30.99], [5.2, 3.07, 44.34], [6.72, 4.81, 42.94], [7.47, 2.63, 41.57], [5.2, 3.07, 39.08], [6.71, 4.82, 37.68], [7.47, 2.63, 36.27], [5.24, 3.07, 33.83], [6.74, 4.81, 32.47], [7.51, 2.65, 31.01], [8.23, 0.44, 44.34], [-0.85, 2.19, 42.94], [10.5, 0.01, 41.57], [8.23, 0.45, 39.08], [-0.86, 2.19, 37.68], [10.5, 0.01, 36.27], [8.27, 0.46, 33.85], [-0.8, 2.22, 32.44], [10.55, 0.0, 31.06], [5.96, 7.0, 44.34], [-3.12, 8.75, 42.94], [-2.37, 6.56, 41.57], [5.95, 7.0, 39.08], [-3.13, 8.75, 37.68], [-2.37, 6.56, 36.27], [6.0, 7.01, 33.84], [-3.07, 8.72, 32.43], [-2.29, 6.46, 31.06], [-0.85, 8.31, 44.34], [5.96, 0.88, 42.94], [1.42, 7.87, 41.57], [-0.86, 8.31, 39.08], [5.95, 0.88, 37.68], [1.41, 7.88, 36.27], [-0.82, 8.33, 33.85], [6.0, 0.9, 32.47], [1.38, 7.88, 31.06]], "largest_force_eV_per_A": 0.046}, "run_times": ["structure search with the learned potential PET-MAD and D3 (143 atoms): 174 s on 16 vCPUs (AMD EPYC).", "r²SCAN+rVV10 potentials and edges of a bulk crystal in our DFT code (8 atoms): 9 s on 16 vCPUs (AMD EPYC).", "HSE06 band edges of a bulk crystal in our DFT code (8 atoms): 10 s on 16 vCPUs (AMD EPYC).", "r²SCAN+rVV10 relaxation of a slab in our DFT code, 3 runs (63 to 143 atoms): 67 to 644 s each on 16 vCPUs (Intel Xeon).", "r²SCAN+rVV10 single point of a slab in our DFT code, 3 runs (63 to 143 atoms): 134 to 1,340 s each on 16 vCPUs (Intel Xeon)."]}